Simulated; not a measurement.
{"reaction": "RhCl3 + BBr3 → RhBrCl2 + BBr2Cl", "what": "Exchange of ligands in the gas: Cl on Rh changes places with Br on the B of BBr3.", "about": "One reaction of two uncharged molecules in the gas. The first is a precursor for atomic layer or chemical vapour deposition, a fragment of one or the product of its earlier exchanges, and the other a co-reactant, etchant, by-product or radical that it may meet. Such reactions run where doses overlap, and are only analogues of those on a surface. The reaction was listed by rule, so the same pair may react faster in another way, and its molecules may never have been made. Each is taken as a monomer, though some, such as BH3 and many of Al's, dimerise. Formulas show which atoms are joined, and no multiple bonds.", "method": {"program": "PySCF 2.15.1, in Gaussian basis sets with density fitting. Elements beyond Kr have scalar-relativistic core potentials, and lighter ones no relativity.", "search": "The learned potential OrbMol-v2 searched each molecule's shapes, conformers and spins. It sought the path from random guesses with the bonds half made, and by drawing the free molecules together, and followed each saddle down on both sides. Isomers of one complex are taken to interconvert freely.", "structures": "The lowest few forms of each molecule and the lowest path's saddles were relaxed in ωB97X-D3(BJ), in def2-TZVP with def2-SVP on C and H. So were that path's intermediates, and the reactants' complex and the deepest one where the potential binds them by over 34 kJ/mol, in one whole spin. That functional also gave the harmonic vibrations (by finite differences), the dipoles, the Mayer bond orders and the Hirshfeld charges, whose free atoms are spherical, spin-restricted Hartree–Fock ones.", "energies": "Single points on those structures in def2-TZVPD, with no counterpoise correction. ωB97M-V is the main method, and each molecule has the spin that is lowest in it. Open shells are unrestricted, and so is a singlet saddle, pair's complex or molecule with a partly filled d shell, where ωB97X-D3(BJ) finds that lower. Those states were tested for stability only in that functional, from which the others start. The d⁰ molecules of Cr, Ru and Os were tested too, unless a doubt says otherwise, but are taken as open shells only where all four functionals prefer that by 8 kJ/mol or more, since exact exchange favours it. Other singlet molecules are restricted and untested. r²SCAN has no exact exchange, and usually puts barriers too low. Spin–orbit coupling is left out, but for the levels of free O, OH and halogen atoms, which are from separate first-order PBE0 runs in our DFT code.", "CCSD(T)": "On restricted Hartree–Fock orbitals with a frozen core, in def2-TZVPP, plus MP2's change on going to def2-QZVPP. It isn't extrapolated to a complete basis. Transition metals' outer s and p shells, and the d shells of Ga to Br and In to I, are correlated in these valence bases with no counterpoise correction, which overbinds their saddles and complexes (by up to 26 kJ/mol, or 39%, in a few tests in MP2).", "thermal_terms": "Ideal gases at 1 bar, of rigid rotors with unscaled harmonic vibrations, each in one conformer. The entropy of modes under about 100 cm⁻¹ is damped by Grimme's formula. All the methods share these terms.", "rates": "Transition-state theory from the free reactants over each saddle, with Eckart's tunnelling. That is in series with their meeting, as hard spheres 5 Å across, and with the products' parting, by detailed balance with such a meeting (or for a single product, with its falling apart at kT/h). They're forward rates, in the limit of high pressure, with any complex in a steady state. An error of 10 kJ/mol changes one eightfold at 300 °C. The shared entropies' error can be tenfold too, and isn't in the spread."}, "known_errors": ["Against measurements on small molecules, ωB97M-V missed three of our five marks. Its reaction enthalpies are off by 7 kJ/mol on average (8%) in 27 cases with no transition metal, which passed, and by 20 (24%) in 14 with one, which missed. Its 16 rates of abstraction are off threefold on average, which passed. Its 12 other rates are off twentyfold, and their changes between like cases by 106%, which missed. The worst are its only two of transition metals: Ti(NMe2)4 with NH3 is ten million times too slow, for no known reason, and Fe(CO)4 with H2, which changes spin, 20,000 times too fast. Its 20 activation energies are off by 7 kJ/mol (42%), which missed. In that order CCSD(T), which lacks that Ti case, is off by 6%, 16%, elevenfold, eightfold and 21%. Four more cases have no calculated rate. Nearly all the rates are of silanes and germanes, and none is of Mo, W, Ru, Rh or Ir, nor of an exchange between centres, a silylation, an addition to an oxo or a transfer of O.", "In 47 random cases with a rate, most of them small, a separate search from other random starts gave one over ten times higher in 1 (2%), by 300,000 times, and over ten times lower in 2.", "DFT refines only the potential's lowest saddle for a stage, unless that fails. "], "molecules": {"RhCl3": {"spin": "singlet", "other_spins_over_it_kJ_mol": {"triplet": {"ωB97M-V": 8.6, "PW6B95-D3(BJ)": -3.1, "PBE0-D3(BJ)": -10.5, "r²SCAN-D4": -22.6}, "quintet": {"ωB97M-V": 30.4, "PW6B95-D3(BJ)": 22.2, "PBE0-D3(BJ)": 11.1, "r²SCAN-D4": -10.9}}, "reacting_bonds": ["Rh–Cl 2.16 Å, order 1.09"], "charges_e": ["Rh +0.47"], "dipole_D": 2.44, "symmetry_number": 3}, "BBr3": {"spin": "singlet", "reacting_bonds": ["B–Br 1.89 Å, order 1.38"], "charges_e": ["B +0.09"], "dipole_D": 0.0, "symmetry_number": 6}, "RhBrCl2": {"spin": "singlet", "other_spins_over_it_kJ_mol": {"triplet": {"ωB97M-V": 5.2, "PW6B95-D3(BJ)": -6.7, "PBE0-D3(BJ)": -13.8, "r²SCAN-D4": -25.1}, "quintet": {"ωB97M-V": 30.9, "PW6B95-D3(BJ)": 21.5, "PBE0-D3(BJ)": 10.4, "r²SCAN-D4": -11.3}}, "reacting_bonds": ["Rh–Br 2.29 Å, order 1.13"], "charges_e": ["Rh +0.44"], "dipole_D": 2.35, "symmetry_number": 1}, "BBr2Cl": {"spin": "singlet", "reacting_bonds": ["B–Cl 1.73 Å, order 1.36"], "charges_e": ["B +0.11"], "dipole_D": 0.04, "symmetry_number": 2}}, "reaction_enthalpy_at_298_K_kJ_mol": {"ωB97M-V": -36.1, "PW6B95-D3(BJ)": -37.4, "PBE0-D3(BJ)": -36.2, "r²SCAN-D4": -35.0, "CCSD(T)": -36.8, "range": "2.4 kJ/mol, 7% of their mean size", "signs": "agree"}, "of_which_zero_point_kJ_mol": 0.6, "reaction_entropy_at_298_K_J_mol_K": 16.1, "ωB97M-V_reaction_free_energy_at_1_bar_kJ_mol": {"100 °C": -42.1, "200 °C": -43.6, "300 °C": -45.1, "400 °C": -46.7}, "paths": [{"whole_spin": "singlet", "tries": 64, "path": "The lowest found. A lower one may exist.", "stages": [{"no_barrier": "On the potential the free reactants can fall together into an intermediate with both the old and the new bonds with no barrier. ωB97X-D3(BJ) single points at 21 places on that approach, from +1 to -135 kJ/mol over those molecules in their lowest spins, show none over 4 kJ/mol, though one between two of them wouldn't show, and that functional and basis tend to bind more than ωB97M-V does."}, {"saddle_between": "an intermediate with both the old and the new bonds and the products' complex, by descents in DFT", "imaginary_mode_cm-1": "17i", "enthalpy_over_the_free_reactants_at_298_K_kJ_mol": {"ωB97M-V": -90.2, "PW6B95-D3(BJ)": -89.5, "PBE0-D3(BJ)": -94.8, "r²SCAN-D4": -82.6, "CCSD(T)": -95.5, "range": "12.9 kJ/mol, 14% of their mean size", "signs": "agree"}, "of_which_zero_point_kJ_mol": 3.0, "entropy_at_298_K_J_mol_K": -188.7, "parting": ["Rh–Cl 3.71 Å, order 0.03", "B–Br 2.16 Å, order 0.71"], "forming": ["Rh–Br 2.34 Å, order 0.93", "B–Cl 1.78 Å, order 1.28"], "other_bonds_between_the_two": ["Rh–Br 2.51 Å, order 0.61"], "charge_on_the_first_reactants_atoms_e": -0.09, "structure_Å": "Rh 0.00 0.00 0.00; Cl 1.51 1.15 -1.13; Cl -1.35 1.68 0.38; Cl 1.24 -3.12 1.59; Br 1.06 0.01 2.08; B 0.17 -1.93 2.38; Br -1.51 -1.59 1.22; Br -0.24 -2.17 4.25"}], "lowest_complexes_found": [{"what": "the products' complex", "enthalpy_over_the_free_reactants_at_298_K_kJ_mol": {"ωB97M-V": -120.6, "PW6B95-D3(BJ)": -127.4, "PBE0-D3(BJ)": -124.2, "r²SCAN-D4": -111.9, "range": "15.5 kJ/mol, 13% of their mean size", "signs": "agree"}, "entropy_at_298_K_J_mol_K": -186.7, "parting": ["Rh–Cl 4.40 Å, order 0.00", "B–Br 2.11 Å, order 0.78"], "forming": ["Rh–Br 2.36 Å, order 0.87", "B–Cl 1.75 Å, order 1.31"], "other_bonds_between_the_two": ["Rh–Br 2.58 Å, order 0.50", "Rh–Br 2.58 Å, order 0.50"], "charge_on_the_first_reactants_atoms_e": -0.21}, {"what": "an intermediate with both the old and the new bonds", "enthalpy_over_the_free_reactants_at_298_K_kJ_mol": {"ωB97M-V": -109.8, "PW6B95-D3(BJ)": -114.7, "PBE0-D3(BJ)": -111.9, "r²SCAN-D4": -101.6, "range": "13.1 kJ/mol, 12% of their mean size", "signs": "agree"}, "entropy_at_298_K_J_mol_K": -181.0, "parting": ["Rh–Cl 2.49 Å, order 0.43", "B–Br 2.12 Å, order 0.78"], "forming": ["Rh–Br 2.36 Å, order 0.87", "B–Cl 1.85 Å, order 1.01"], "other_bonds_between_the_two": ["Rh–Br 2.58 Å, order 0.50"], "charge_on_the_first_reactants_atoms_e": -0.11}, {"what": "the reactants' complex", "enthalpy_over_the_free_reactants_at_298_K_kJ_mol": {"ωB97M-V": -69.1, "PW6B95-D3(BJ)": -68.0, "PBE0-D3(BJ)": -67.4, "r²SCAN-D4": -65.8, "range": "3.3 kJ/mol, 5% of their mean size", "signs": "agree"}, "entropy_at_298_K_J_mol_K": -170.6, "parting": ["Rh–Cl 2.21 Å, order 1.02", "B–Br 1.91 Å, order 1.22"], "forming": ["Rh–Br 2.63 Å, order 0.37", "B–Cl 3.63 Å, order 0.00"], "other_bonds_between_the_two": ["Rh–Br 2.63 Å, order 0.37"], "charge_on_the_first_reactants_atoms_e": -0.37}]}], "rates": {"°C": [100, 200, 300, 400], "log10_rate_constant_cm3_per_molecule_and_s": {"ωB97M-V": [-9.7, -9.6, -9.6, -9.6], "PW6B95-D3(BJ)": [-9.7, -9.6, -9.6, -9.6], "PBE0-D3(BJ)": [-9.7, -9.6, -9.6, -9.6], "r²SCAN-D4": [-9.7, -9.6, -9.6, -9.8], "CCSD(T)": [-9.7, -9.6, -9.6, -9.6], "range": [0.0, 0.0, 0.0, 0.2]}, "ωB97M-V_log10_chance_per_collision": [0.0, 0.0, 0.0, -0.1], "ωB97M-V_limited_at_300_°C_by": "the reactants' meeting, so this is only a ceiling, and the need to line up can make the real rate far lower", "ωB97M-V_tunnelling_factor_at_the_highest_saddle": [1.0, 1.0, 1.0, 1.0]}, "doubts": ["Some of these results are doubtful; see the notes after them."], "notes_on_the_results": {"doubts": ["RhCl3 is lower as a triplet in PW6B95-D3(BJ) (3 kJ/mol) and PBE0-D3(BJ) (10 kJ/mol) and r²SCAN-D4 (23 kJ/mol), but every method's values are for the singlet.", "RhCl3 is lower as a quintet in r²SCAN-D4 (11 kJ/mol), but every method's values are for the singlet.", "RhBrCl2 is lower as a triplet in PW6B95-D3(BJ) (7 kJ/mol) and PBE0-D3(BJ) (14 kJ/mol) and r²SCAN-D4 (25 kJ/mol), but every method's values are for the singlet.", "RhBrCl2 is lower as a quintet in r²SCAN-D4 (11 kJ/mol), but every method's values are for the singlet.", "DFT didn't confirm the potential's lowest saddle for a stage of the singlet path, so the one given is from its next, which was up to 39 kJ/mol higher.", "Its highest saddle lies below the free reactants in electronic energy, where transition-state theory overstates the rate."]}, "run_times": ["search over shapes, conformers and spins, with the learned potential OrbMol-v2, 4 runs (4 atoms): 12 to 26 s each on 4 vCPUs (AMD EPYC, Intel Xeon).", "ωB97X-D3(BJ) relaxations and vibrations, and single points in four functionals, in PySCF, 2 runs (4 atoms): 2,170 to 2,636 s each on 16 vCPUs (AMD EPYC).", "ωB97X-D3(BJ) relaxations and vibrations, and single points in four functionals, in PySCF, 2 runs (4 atoms): 113 to 130 s each on 8 vCPUs (AMD EPYC).", "search for a reaction's path, with the learned potential OrbMol-v2 (8 atoms): 172 s on 16 vCPUs (AMD EPYC).", "ωB97X-D3(BJ) single points along a path, in PySCF (8 atoms): 1,104 s on 16 vCPUs (AMD EPYC).", "ωB97X-D3(BJ) saddle search and vibrations, and single points in four functionals, in PySCF (8 atoms): 3,972 s on 16 vCPUs (Intel Xeon).", "ωB97X-D3(BJ) relaxation of a complex, its vibrations, and single points in four functionals, in PySCF, 3 runs (8 atoms): 1,581 to 3,613 s each on 16 vCPUs (AMD EPYC).", "CCSD(T) in a triple-zeta basis, and MP2 in that and a quadruple-zeta one, in PySCF (8 atoms): 7,531 s on 32 vCPUs (AMD EPYC).", "CCSD(T) in a triple-zeta basis, and MP2 in that and a quadruple-zeta one, in PySCF, 4 runs (4 atoms): 172 to 470 s each on 8 vCPUs (AMD EPYC)."]}